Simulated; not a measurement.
{"series": "Selective deposition: GaCl₃ [gallium trichloride] on a layer of each inhibitor on bare Mo(110)", "what_changes": "the inhibitor", "about": "These values are gathered from the members' own records, and the series may have further members that aren't given here. A pair of members is compared in the methods that have both. The methods disagree on it if two put it in opposite orders, each by more than any stated margin, and it's otherwise too close to tell if one is within that margin. Signs are counted likewise. A percentage is null where the mean size is within the margin. Agreement between methods doesn't show that they're right.", "quantities": [{"quantity": "the whole precursor's adsorption energy on the full layer, in eV", "methods_and_checks": ["Plane-wave PAW DFT on slabs in the DFT code. Learned potentials proposed the structures, r²SCAN+rVV10 converged them, and any other method is a single point on those. Energies have no zero-point terms. Each member has the fastest of its searched reactions, by transition-state theory at 250 °C and 10 Pa, so the sort can change along the series. A product can fall back until its by-product leaves, or until a further step uses it up, which is assumed to take a second. An H atom that splits off an arriving molecule on a metal is assumed not to return. The layer is one packing in a small periodic cell, on an ideal slab, and a missing molecule repeats in every cell. A real layer has a range of gaps, and boundaries and dirt, and can spread aside to make room. A co-reactant can also change it, as by hydrolysing a silane's remaining ligands. So these numbers don't say whether a real film grows. No barrier in a layer has been checked against a measurement. Forty cases on layers were searched again, from another seed and with twice the effort. In r²SCAN+rVV10, 76 bound states moved by 0.06 eV on average (5% of the binding), and three were lower by 0.2 to 0.9 eV. 126 reactions' tops moved by 0.15 eV (13% of their mean distance from the gas's level): 12 were lower by 0.2 to 1.3 eV, and 14 higher by 0.2 to 1.0. So the fastest rate at 250 °C moved over a hundredfold on 17 of 75 faces. Both searches share their potentials and their rules for sites, and can miss the same path. These are calculated steps on ideal slabs, and no forecast of whether or where a film grows, even where the methods agree. A rule that we built on such steps called 22 of 50 published cases of selective deposition rightly (44%), where always saying “no selectivity” gets 25."], "members": [{"member": "BuSH [butanethiol]", "r²SCAN+rVV10": -0.44, "rev-vdW-DF2": -0.35, "optB88-vdW": -0.5}, {"member": "SiMe₃(NMe₂) [(dimethylamino)trimethylsilane]", "r²SCAN+rVV10": -2.13, "rev-vdW-DF2": -1.86, "optB88-vdW": -2.07}, {"member": "aniline", "r²SCAN+rVV10": -1.56, "rev-vdW-DF2": -1.34, "optB88-vdW": -1.46}], "agreement": {"margin": 0.1, "all methods": {"on_each_member's_sign": {"agree": 3, "disagree": 0}, "on_each_pair's_order": {"agree": 3, "disagree": 0}}, "rev-vdW-DF2 against r²SCAN+rVV10": {"on_each_member's_sign": {"agree": 3, "disagree": 0}, "on_each_pair's_order": {"agree": 3, "disagree": 0}, "mean_difference": 0.193, "mean_absolute_difference_as_percent_of_the_mean_size": 14.0, "mean_absolute_difference_in_changes_between_members_as_percent_of_their_mean_size": 10.7}, "optB88-vdW against r²SCAN+rVV10": {"on_each_member's_sign": {"agree": 3, "disagree": 0}, "on_each_pair's_order": {"agree": 3, "disagree": 0}, "mean_difference": 0.0333, "mean_absolute_difference_as_percent_of_the_mean_size": 5.3, "mean_absolute_difference_in_changes_between_members_as_percent_of_their_mean_size": 9.5}}}, {"quantity": "the energy of the fastest reaction's top on the full layer, from the reactants, in eV", "methods_and_checks": ["Plane-wave PAW DFT on slabs in the DFT code. Learned potentials proposed the structures, r²SCAN+rVV10 converged them, and any other method is a single point on those. Energies have no zero-point terms. Each member has the fastest of its searched reactions, by transition-state theory at 250 °C and 10 Pa, so the sort can change along the series. A product can fall back until its by-product leaves, or until a further step uses it up, which is assumed to take a second. An H atom that splits off an arriving molecule on a metal is assumed not to return. The layer is one packing in a small periodic cell, on an ideal slab, and a missing molecule repeats in every cell. A real layer has a range of gaps, and boundaries and dirt, and can spread aside to make room. A co-reactant can also change it, as by hydrolysing a silane's remaining ligands. So these numbers don't say whether a real film grows. No barrier in a layer has been checked against a measurement. Forty cases on layers were searched again, from another seed and with twice the effort. In r²SCAN+rVV10, 76 bound states moved by 0.06 eV on average (5% of the binding), and three were lower by 0.2 to 0.9 eV. 126 reactions' tops moved by 0.15 eV (13% of their mean distance from the gas's level): 12 were lower by 0.2 to 1.3 eV, and 14 higher by 0.2 to 1.0. So the fastest rate at 250 °C moved over a hundredfold on 17 of 75 faces. Both searches share their potentials and their rules for sites, and can miss the same path. These are calculated steps on ideal slabs, and no forecast of whether or where a film grows, even where the methods agree. A rule that we built on such steps called 22 of 50 published cases of selective deposition rightly (44%), where always saying “no selectivity” gets 25."], "members": [{"member": "BuSH [butanethiol]", "note": "[C₄H₉S]* + GaCl₃ → Cl* + [C₄H₉S]GaCl₂, where the inhibitor's group is in square brackets. Its top is a constrained structure, and no saddle.", "r²SCAN+rVV10": 1.25, "rev-vdW-DF2": 1.4, "optB88-vdW": 1.29}, {"member": "SiMe₃(NMe₂) [(dimethylamino)trimethylsilane]", "note": "[C₅H₁₄NSi]* + GaCl₃ → Cl* + [C₅H₁₄NSi]GaCl₂*, where the inhibitor's group is in square brackets, and the product has changes beyond this equation (1 more Cl parted from the Ga). It's taken to have no barrier, which DFT didn't test. Somewhere on its path other bonds changed too, or an inhibitor was pushed up."}, {"member": "aniline", "note": "GaCl₃ → GaCl₂* + Cl*. Its top is a constrained structure, and no saddle. Somewhere on its path inhibitors have moved across the face, with no barrier calculated for that.", "rev-vdW-DF2": -0.76, "optB88-vdW": -1.05}]}, {"quantity": "the whole precursor's adsorption energy on the layer with one molecule missing, in eV", "methods_and_checks": ["Plane-wave PAW DFT on slabs in the DFT code. Learned potentials proposed the structures, r²SCAN+rVV10 converged them, and any other method is a single point on those. Energies have no zero-point terms. Each member has the fastest of its searched reactions, by transition-state theory at 250 °C and 10 Pa, so the sort can change along the series. A product can fall back until its by-product leaves, or until a further step uses it up, which is assumed to take a second. An H atom that splits off an arriving molecule on a metal is assumed not to return. The layer is one packing in a small periodic cell, on an ideal slab, and a missing molecule repeats in every cell. A real layer has a range of gaps, and boundaries and dirt, and can spread aside to make room. A co-reactant can also change it, as by hydrolysing a silane's remaining ligands. So these numbers don't say whether a real film grows. No barrier in a layer has been checked against a measurement. Forty cases on layers were searched again, from another seed and with twice the effort. In r²SCAN+rVV10, 76 bound states moved by 0.06 eV on average (5% of the binding), and three were lower by 0.2 to 0.9 eV. 126 reactions' tops moved by 0.15 eV (13% of their mean distance from the gas's level): 12 were lower by 0.2 to 1.3 eV, and 14 higher by 0.2 to 1.0. So the fastest rate at 250 °C moved over a hundredfold on 17 of 75 faces. Both searches share their potentials and their rules for sites, and can miss the same path. These are calculated steps on ideal slabs, and no forecast of whether or where a film grows, even where the methods agree. A rule that we built on such steps called 22 of 50 published cases of selective deposition rightly (44%), where always saying “no selectivity” gets 25."], "members": [{"member": "BuSH [butanethiol]", "r²SCAN+rVV10": -0.38, "rev-vdW-DF2": -0.36, "optB88-vdW": -0.54}, {"member": "SiMe₃(NMe₂) [(dimethylamino)trimethylsilane]", "note": "No sound bound state of the whole precursor was found, but a pose reacted as DFT relaxed it."}, {"member": "aniline", "r²SCAN+rVV10": -1.78, "rev-vdW-DF2": -1.52, "optB88-vdW": -1.69}], "agreement": {"margin": 0.1, "all methods": {"on_each_member's_sign": {"agree": 2, "disagree": 0}, "on_each_pair's_order": {"agree": 1, "disagree": 0}}, "rev-vdW-DF2 against r²SCAN+rVV10": {"on_each_member's_sign": {"agree": 2, "disagree": 0}, "on_each_pair's_order": {"agree": 1, "disagree": 0}, "mean_difference": 0.14, "mean_absolute_difference_as_percent_of_the_mean_size": 13.0, "mean_absolute_difference_in_changes_between_members_as_percent_of_their_mean_size": 17.1}, "optB88-vdW against r²SCAN+rVV10": {"on_each_member's_sign": {"agree": 2, "disagree": 0}, "on_each_pair's_order": {"agree": 1, "disagree": 0}, "mean_difference": -0.035, "mean_absolute_difference_as_percent_of_the_mean_size": 11.6, "mean_absolute_difference_in_changes_between_members_as_percent_of_their_mean_size": 17.9}}}]}